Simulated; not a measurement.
{"title": "Be (adatom) + Ga (top layer) → Be (top layer) + Ga (adatom), on GaN(10-10)", "sort": "incorporation of an adatom", "process": "epitaxy on GaN from the vapour, or its doping, pretreatment or contamination", "equation": "Be (adatom) + Ga (top layer) → Be (top layer) + Ga (adatom)", "surface": "GaN(10-10): the unreconstructed m-plane. It is clean.", "series": [{"series": "incorporation of an adatom, as the dopant changes (its sublattice: cation sites; crystal: GaN; face: (10-10); cover: none)", "what_changes": "the dopant", "here": "Be"}, {"series": "incorporation of an adatom, as the crystal changes (dopant: Be; its sublattice: cation sites; face: (10-10); cover: none)", "what_changes": "the crystal", "here": "GaN"}, {"series": "incorporation of an adatom, as the face changes (dopant: Be; its sublattice: cation sites; crystal: GaN; cover: none)", "what_changes": "the face", "here": "(10-10)"}], "method": {"slab": "The slab has 6 atomic layers, and was built at the bulk's r²SCAN+rVV10 lattice constants. Its lowest two layers are held, as is the underside's ending of H. The top's reconstruction and cover were chosen, and weren't tested against others. For this record DFT relaxed all but the 48 held atoms of the slab's 113 (BeGa₄₈N₄₈H₁₆), in a periodic cell of 12.71 by 10.35 Å at 90° (1.32 nm²) that is 22.5 Å high.", "dft": "Plane-wave PAW DFT in our DFT code, with a cutoff of 510 eV (around which the plane waves fade out), a 2×2 mesh of k-points shifted from Γ by 0.5 and 0.5 of a step, Gaussian smearing of 0.02 eV and a dipole correction. Structures were converged on r²SCAN+rVV10's own forces, to 0.03 eV/Å unless a doubt says otherwise, by our optimiser, in which a learned potential only chooses the next point. Each energy is then a single point with a search for lower electronic states, magnetic ones included. The values in HSE06-D3(BJ), rev-vdW-DF2, RPBE and ωB97M-V are such single points on r²SCAN+rVV10's structures, and not those methods' own minima or saddles. RPBE has no dispersion term, so can put a state that dispersion binds, as it does a large adsorbed molecule, far too high.", "search": "Where a state's sites or forms were searched, that was done with the potential PET-MAD (PET-MAD-S 1.6, learned from r²SCAN without spin), with D3(BJ) added. DFT relaxed the lowest few, and its lowest is given, passing over any that were seen to have split or swapped atoms. A lower form may exist."}, "known_errors": ["This sort of energy hasn't been checked against measurements.", "On our structures, mostly of non-metals, VASP's single points repeated 133 of r²SCAN+rVV10's barriers to 0.008 eV on average (1% of their mean size), and 159 reaction energies to 0.012 eV (1%). A finer k-mesh moved such values by under 0.01 eV on average (under 1%), and by 0.17 eV at most.", "Energies are electronic ones, extrapolated to no smearing, with no zero-point, thermal or entropy terms and no spin–orbit coupling. They hold for this slab and coverage, and the slab's size wasn't varied for this case."], "values": [{"quantity": "incorporation energy", "definition": "The change in energy as an adatom of Be and one Ga atom of the top layer swap roles, which is negative where that is favoured. Each adatom is in the lowest place that was found near the site, other than those in which it enters the lattice, which can be lower. No path between the two was calculated.", "eV": {"r²SCAN+rVV10": -1.86, "HSE06-D3(BJ)": -2.0, "rev-vdW-DF2": -2.16, "RPBE": -2.25, "ωB97M-V": -2.09}, "agreement": "The slab's 4 methods with dispersion agree on the sign, and span 0.30 eV, or 16% of r²SCAN+rVV10's value. RPBE, without dispersion, has the same sign as r²SCAN+rVV10."}], "states": {"about": "All of these are r²SCAN+rVV10's, unless a key names another method. An atom's number is its place in the cell, and a bonded neighbour is any atom within about 1.3 times the sum of the covalent radii, which at a saddle can be a mere contact. A slab's gap and edges are those of the whole thin slab at its k-points, surface states and underside included, so they aren't the material's own. Those points omit Γ, so they can overstate even the slab's gap, and serve only to compare states. The dipole is the whole cell's, and is positive where its positive end is on top.", "each": [{"state": "Be as an adatom", "formula": "BeGa₄₈N₄₈H₁₆", "forms_relaxed_by_dft": 3, "bonded_neighbours_Å": {"Be113": "N14 1.55, Ga2 2.25, Ga19 2.65, Ga18 2.66", "Ga2": "N6 1.88, N23 2.09, N22 2.09, Be113 2.25"}, "bader_charges_e": {"Be113": 1.33, "Ga2": 0.66}, "gap_eV": {"r²SCAN+rVV10": 1.98, "HSE06-D3(BJ)": 2.72}, "band_edges_from_the_vacuum_eV": {"r²SCAN+rVV10": {"highest_filled": -5.07, "lowest_empty": -3.09}, "HSE06-D3(BJ)": {"highest_filled": -5.41, "lowest_empty": -2.68}}, "dipole_e_Å": 0.26, "positions_Å": "Ga2 4.77 2.59 14.14; N6 4.77 4.46 13.93; N14 4.77 -0.64 13.98; Ga18 3.10 0.01 13.00; Ga19 6.43 0.01 13.00; N22 3.17 1.92 12.97; N23 6.36 1.92 12.97; Be113 4.77 0.52 15.00"}, {"state": "Be in the top layer, and the Ga atom that it displaced as an adatom nearby", "formula": "BeGa₄₈N₄₈H₁₆", "forms_relaxed_by_dft": 4, "bonded_neighbours_Å": {"Ga113": "N6 1.92", "Be2": "N6 1.68, N22 1.69, N23 1.69"}, "bader_charges_e": {"Ga113": 0.61, "Be2": 1.73}, "gap_eV": {"r²SCAN+rVV10": 2.57, "HSE06-D3(BJ)": 3.33}, "band_edges_from_the_vacuum_eV": {"r²SCAN+rVV10": {"highest_filled": -5.79, "lowest_empty": -3.22}, "HSE06-D3(BJ)": {"highest_filled": -6.17, "lowest_empty": -2.84}}, "dipole_e_Å": 0.22, "positions_Å": "Be2 4.77 2.68 13.43; N6 4.77 4.31 13.83; N22 3.30 1.96 13.00; N23 6.23 1.96 13.00; Ga113 4.78 4.76 15.70"}]}, "run_times": ["relaxations with the learned potential PET-MAD and D3(BJ), 2 runs (113 atoms): 123 to 170 s each on 8 vCPUs (AMD EPYC).", "r²SCAN+rVV10 relaxation in our DFT code, with the learned potential PET-MAD choosing the steps, 7 runs (113 atoms): 87 to 328 s each on 16 vCPUs (AMD EPYC).", "r²SCAN+rVV10 single point in our DFT code, with a search for lower electronic states, 7 runs (113 atoms): 115 to 228 s each on 16 vCPUs (AMD EPYC).", "rev-vdW-DF2 single point in our DFT code, with a search for lower electronic states, 2 runs (113 atoms): 99 to 130 s each on 16 vCPUs (AMD EPYC).", "RPBE single point in our DFT code, with a search for lower electronic states, 2 runs (113 atoms): 85 to 102 s each on 16 vCPUs (AMD EPYC).", "HSE06-D3(BJ) single point in our DFT code, with a search for lower electronic states, 2 runs (113 atoms): 22 to 32 s each on one H200.", "ωB97M-V single point in our DFT code, with a search for lower electronic states, 2 runs (113 atoms): 55 to 58 s each on one H200."]}